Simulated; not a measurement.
{"series": "Re in place of Rh at the dislocations of Rh", "what_changes": "the dislocation", "about": "These values are gathered from the members' own records, and the series may have further members that aren't given here. A pair of members is compared in the methods that have both. The methods disagree on it if two put it in opposite orders, each by more than any stated margin, and it's otherwise too close to tell if one is within that margin. Signs are counted likewise. A percentage is null where the mean size is within the margin. Agreement between methods doesn't show that they're right.", "quantities": [{"quantity": "the binding energy at the best place found, in eV (positive for attraction)", "methods_and_checks": ["Plane-wave PAW DFT, on periodic arrays of dislocations 1 to 4 nm apart. PBEsol relaxed the structures, or RPBE those of Fe, Co and Ni, and the other methods are single points. This kind of calculation narrowly missed its check against measurements. r²SCAN gave 9 of 13 bindings within a factor of 1.5 (median error 18%), while H in Al, N in Fe, O in Ta and Ag in Al were 36 to 70% too weak. Differences between like cases had 13 of 16 signs right, but a median error of 53%, where 50% was allowed. That covers only the hosts Al, Fe, Ni, Cu, Ag, Ta and W."], "members": [{"member": "1/2⟨110⟩ edge dislocation", "PBEsol": 0.16, "r²SCAN": 0.15, "RPBE": 0.11}, {"member": "1/2⟨110⟩ 60° dislocation", "PBEsol": 0.16, "r²SCAN": 0.16, "RPBE": 0.12}], "agreement": {"margin": 0.03, "all methods": {"on_each_member's_sign": {"agree": 2, "disagree": 0}, "on_each_pair's_order": {"agree": 0, "disagree": 0, "too_close_to_tell": 1}}, "r²SCAN against PBEsol": {"on_each_member's_sign": {"agree": 2, "disagree": 0}, "on_each_pair's_order": {"agree": 0, "disagree": 0, "too_close_to_tell": 1}, "mean_difference": -0.005, "mean_absolute_difference_as_percent_of_the_mean_size": 3.1, "mean_absolute_difference_in_changes_between_members_as_percent_of_their_mean_size": null}, "RPBE against PBEsol": {"on_each_member's_sign": {"agree": 2, "disagree": 0}, "on_each_pair's_order": {"agree": 0, "disagree": 0, "too_close_to_tell": 1}, "mean_difference": -0.045, "mean_absolute_difference_as_percent_of_the_mean_size": 28.1, "mean_absolute_difference_in_changes_between_members_as_percent_of_their_mean_size": null}}}]}